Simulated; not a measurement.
{"formula": "Ag2CdO4", "space_group": "I4_1/a", "property": "lattice thermal conductivity", "of": {"temperature_K": 600}, "method": {"name": "the phonons' Boltzmann equation with three-phonon, four-phonon and isotope scattering, and wave-like tunnelling between branches, on forces from r²SCAN", "program": "The DFT code, phono3py 4.13 and FourPhonon 1.3, with our own scripts for the force constants", "known_error": "In our test of r²SCAN near 300 K on 44 crystals that are bonded in three dimensions, it lay typically 13% above single crystals' measured values and 50% above polycrystals', and one in ten was off by a factor of 2."}, "notes": ["The crystal is taken as perfectly ordered, and any mixing of its elements on one kind of site, as in a solid solution, would usually lower the conductivity, and greatly if their masses differ widely.", "The conductivity is a mean over directions, for the perfect lattice as it is at 0 K, whether or not that survives to this temperature.", "The force constants were fitted to the forces in 100 randomly displaced supercells, with Born charges found by perturbation theory with r²SCAN.", "The strongest bonds set the cubic forces' share, which says little of a loosely held atom.", "The carriers' medians are weighted by the heat that each mode carries, and that of the free path needn't be the product of the other two. These medians follow whichever modes still carry the heat, so more scattering can raise them.", "Branches are counted from the lowest at each wavevector.", "The phonons' mesh has 490 wavevectors, and a listed mode's share of the heat is that of all its equivalent wavevectors together. The modes nearest Γ also stand for the longer waves that the mesh misses, so their shares, and those of the lowest frequencies, depend on the mesh. The four-phonon rates are sampled at random, so the lifetime and share of a mode that is scattered mostly that way can be far off.", "Tunnelling between branches is in the conductivity, and is left out of the shares of the heat and of the medians.", "The grains' walls are taken to scatter every phonon. The values by axis within one grain have the bulk crystal's tunnelling.", "Wavevectors q are in the reciprocal axes of the conventional cell.", "The remaining notes are on the crystal's structure and ground state.", "The gap of an oxide of Zn, Cd, In or tetravalent Sn in r²SCAN is often half the real one."], "structure": {"origin_choice": 2, "cell": {"a": 5.874, "c": 10.033}, "sites": [["Ag", "8c", 0, 0, 0], ["Cd", "4b", 0, 0.25, 0.625], ["O", "16f", 0.1541, 0.0503, 0.8245]], "relaxed_in": "r²SCAN", "starting_structure": "a guess, made by putting other elements into another crystal's structure, and relaxing or resizing it with learned potentials"}, "values": {"conductivity_W_per_m_K": 3.2, "conductivity_by_axis_W_per_m_K": {"a": 3.2, "b": 3.2, "c": 3.3}, "isotopically_pure_conductivity_W_per_m_K": 3.3, "conductivity_in_100_nm_grains_W_per_m_K": 2.7, "conductivity_by_axis_within_one_100_nm_grain_W_per_m_K": {"a": 2.6, "b": 2.6, "c": 2.8}, "frequency_below_which_heat_is_carried_in_100_nm_grains_cm-1": {"50%": 67, "90%": 254}, "percent_of_heat_by_the_lowest_three_branches_in_100_nm_grains": 65, "lattice_thermal_diffusivity_mm2_per_s": 1.0, "isochoric_heat_capacity_MJ_per_m3_K": 3.15, "heat_carriers": {"median_free_path_nm": 14, "median_speed_km_per_s": 2.4, "median_lifetime_ps": 5.3, "percent_of_heat_capacity_that_carries_half_the_heat": 1.1}, "frequency_below_which_heat_is_carried_cm-1": {"50%": 57, "90%": 205}, "percent_of_heat_by_frequency_cm-1": {"0 to 50": 41, "50 to 100": 33, "100 to 150": 12, "150 to 200": 3, "200 to 250": 2, "250 to 300": 1, "300 to 350": 1, "350 to 400": 0, "400 to 450": 1, "450 to 500": 2, "over 500": 3}, "percent_of_heat_by_branch": {"1": 29, "2": 22, "3": 20, "4": 1, "5": 1, "6": 3, "7 to 42": 23}, "modes_that_carry_the_most_heat": [{"branch": 3, "at": "q = (1/7, 0, 0)", "equivalent_wavevectors": 4, "frequency_cm-1": 40, "speed_km_per_s": 4.8, "lifetime_ps": 15, "percent_of_heat": 4.9}, {"branch": 2, "at": "q = (1/7, 0, 0)", "equivalent_wavevectors": 4, "frequency_cm-1": 20, "speed_km_per_s": 2.5, "lifetime_ps": 42, "percent_of_heat": 3.6}, {"branch": 3, "at": "q = (1/7, 0, 1/5)", "equivalent_wavevectors": 8, "frequency_cm-1": 52, "speed_km_per_s": 4.7, "lifetime_ps": 7.2, "percent_of_heat": 3.5}, {"branch": 1, "at": "q = (1/7, 0, 1/5)", "equivalent_wavevectors": 8, "frequency_cm-1": 24, "speed_km_per_s": 2.5, "lifetime_ps": 18, "percent_of_heat": 2.4}, {"branch": 1, "at": "q = (1/7, 1/7, 1/5)", "equivalent_wavevectors": 8, "frequency_cm-1": 32, "speed_km_per_s": 2.6, "lifetime_ps": 17, "percent_of_heat": 2.4}, {"branch": 1, "at": "q = (1/7, 0, 0)", "equivalent_wavevectors": 4, "frequency_cm-1": 18, "speed_km_per_s": 2.7, "lifetime_ps": 20, "percent_of_heat": 2.1}, {"branch": 2, "at": "q = (1/7, 0, 1/5)", "equivalent_wavevectors": 8, "frequency_cm-1": 29, "speed_km_per_s": 2.8, "lifetime_ps": 10, "percent_of_heat": 1.8}, {"branch": 2, "at": "q = (1/7, 1/7, 0)", "equivalent_wavevectors": 4, "frequency_cm-1": 28, "speed_km_per_s": 2.9, "lifetime_ps": 19, "percent_of_heat": 1.8}], "heat_capacity_weighted_anharmonic_linewidth_percent_of_frequency": 3.6, "cubic_forces_at_classical_thermal_displacements_percent_of_harmonic": 22, "four_phonon_percent_of_heat_carrying_phonons_scattering": 16, "tunnelling_percent_of_conductivity": 14}, "ground_state": {"method": "r²SCAN", "program": "dft", "energy_above_hull_meV_per_atom": 0, "magnetic_order": "none"}, "notes_on_the_results": {"notes": ["The conductivity would be 19% higher without four-phonon scattering, and 1% lower in the relaxation-time approximation.", "Our own correction for the longest sound waves, which phono3py's mesh samples poorly, gives 11% of the conductivity.", "Tunnelling isn't calculated again for the mean values without four-phonon scattering, with one isotope of each element and in grains, but is held at 0.46 W/(m K).", "By the fitted force constants, the lowest optical mode at Γ is 93 cm⁻¹, moving the atoms mostly along c, with 69% of its kinetic energy on Cd and 26% on Ag; and the lowest mode of the waves that double the cell, at the zone-boundary point q = (0, 0, 1), is 64 cm⁻¹, moving the atoms mostly perpendicular to c, with 50% of its kinetic energy on Ag, 31% on Cd and 19% on O.", "A separate calculation of its harmonic spectrum, by frozen waves, found no imaginary mode at its own wavevectors."]}, "run_times": {"this_property": ["Drawing of randomly displaced supercells: 2 s on 4 vCPUs (AMD EPYC).", "r²SCAN single point, 94 runs: from 11 s (56 atoms, 2×2×2 k-mesh) to 33 s (70 atoms, 16 k-points) on 16 vCPUs (AMD EPYC), summing to 28 min.", "r²SCAN single point, 10 runs (42 atoms, 12 k-points): 20 to 29 s each on 4 vCPUs (AMD EPYC), summing to 4.1 min.", "r²SCAN DFPT permittivity and Born charges with their ground state (14 atoms, 128 k-points, further k-points of its own for the field's response): 15 s on 16 vCPUs (AMD EPYC).", "phono3py and FourPhonon, phonon Boltzmann transport with three-phonon scattering and randomly sampled four-phonon processes, after a fit of force constants to given forces (14 atoms, 490 three-phonon q-points): 4.5 min on 16 vCPUs (AMD EPYC).", "Together these used 8.9 vCPU-hours."]}}